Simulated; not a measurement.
{"material": "Pmc2₁ ScAlN₂(010) [wurtzite (10-10)] on P-3m1 La₂O₃(0001)", "family": "junctions of semiconductors and insulators", "design": {"substrate": "La2O3", "film": "ScAlN2", "fit": 1}, "method": "One abrupt interface between two stoichiometric slabs in vacuum, at 0 K, with the film strained to the substrate. Indices are on the axes of each space group's standard setting. Each crystal was relaxed beforehand in r²SCAN+rVV10 in VASP. The learned potential PET-MAD ranked its faces and endings, and with D3 chose the arrangement, and but for magnetic metals and some other magnets set the film's thinning and inner displacements and each slab's far face, which DFT holds as they are. r²SCAN+rVV10 in our DFT code (PAW, 480 eV, dipole correction) relaxed up to 6 Å on each side of the interface, and the same atoms of each slab alone, for up to three pairs of endings. The values are those of the pair with the highest work of separation less the cost of its two cuts, which is the potential's less what the bare slabs gain in DFT. Band edges are those of the unstrained bulk crystals in HSE06, plus any spin–orbit shift from r²SCAN in VASP, lined up by the atoms' potentials in each slab's middle, and followed to the interface along any field there.", "check_against_measurements": {"summary": "The valence offsets were compared with published measurements on 103 pairs, whatever face was measured, and the conduction offsets on 40, many of them derived from measured gaps. They were 0.91 and 0.93 eV off (root mean square). Half of the valence offsets were within 0.38 eV, but 19 missed by over 1 eV, and the worst by 3.9 eV. Sorted afterwards, those with a face that is said to be made neutral by a partly filled plane, or with a warning of a field, did no better than predicting no change, and those with a gap of over 6 eV were about 1.2 eV off. The work and the dipole are unchecked. About a fifth of the library was added after this comparison: most of its magnets, ordered alloys and semimetals, every crystal of over 24 atoms, and those with Pr, Nd or a noble gas.", "properties": {"valence offset": {"bar": "missed, with a mean error in a change of 0.92 eV, against a bar of 0.35 and 1.76 for predicting no change", "least_change_taken_as_resolved": "0.95 eV"}, "conduction offset": {"bar": "missed, with a mean error in a change of 0.70 eV, against a bar of 0.35 and 1.42 for predicting no change", "least_change_taken_as_resolved": "0.95 eV"}}}, "warnings": ["Under this face, ScAlN₂'s ordered cell has planes with unlike shares of Sc and Al, where a random alloy's are alike. So its bare levels and the values belong to this ordering and ending, and needn't be the alloy's.", "ScAlN₂ is a small ordered cell, which stands for a crystal whose mixed atoms are usually disordered. Its gap and band edges may differ from a random one's by a few tenths of an eV.", "Nothing tests how far the two crystals would react in time, or whether this interface could be grown. Other faces, endings or oxygen contents can give very different values."], "caution": "Some of these results are doubtful; see the notes after them.", "substrate": {"formula": "La2O3", "space_group": "P-3m1", "lattice_lengths_A": [3.924, 3.924, 6.077], "face": "(0001)", "cells_in_the_ending": 1, "outer_planes_before_relaxing": "O, La at 0.7 Å, O at 2.1 Å", "on_the_relaxed_bare_face": "each element's outermost atom lies at a depth of 0.0 Å for O and 0.6 Å for La", "hse06_gap_eV": 5.27, "r2scan_rvv10_gap_without_spin_orbit_coupling_eV": 4.18, "spin_orbit_coupling_included": true, "bare_ionisation_energy_eV": 6.37, "bare_electron_affinity_eV": 1.09}, "film": {"formula": "ScAlN2", "space_group": "Pmc2_1", "lattice_lengths_A": [3.322, 5.916, 4.934], "face": "(010)", "cells_in_the_ending": 1, "outer_planes_before_relaxing": "ScN, AlN at 1.0 Å, AlN at 2.8 Å", "on_the_relaxed_bare_face": "each element's outermost atom lies at a depth of 0.0 Å for Sc, 0.0 Å for N and 0.8 Å for Al", "note": "The lattice lengths are the unstrained crystal's, and the bare levels the strained film's.", "hse06_gap_eV": 4.21, "r2scan_rvv10_gap_without_spin_orbit_coupling_eV": 3.37, "spin_orbit_coupling_included": false, "bare_ionisation_energy_eV": 4.59, "bare_electron_affinity_eV": 0.38}, "fit": "4 cells of ScAlN₂(010) on 5 of La₂O₃(0001), with [100] along [1-100], in 66.7 Å² and 203 atoms; the film is strained by +2.3% and −0.6% in the plane and −0.8% along its normal", "values": {"valence_offset_eV": 1.58, "conduction_offset_eV": 0.51, "work_of_separation_J_per_m2": 1.63, "shortest_distance_across_A": 2.02, "interface_dipole_eV": -0.2, "alignment": "staggered (type II), with the lower conduction edge in La₂O₃ and the higher valence edge in ScAlN₂"}, "standard_errors": {}, "definitions": {"valence_offset_eV": "The film's valence edge less the substrate's.", "conduction_offset_eV": "The film's conduction edge less the substrate's.", "work_of_separation_J_per_m2": "The energy to part the interface into two relaxed slabs, with the film still strained.", "shortest_distance_across_A": "The shortest distance between an atom of the substrate and one of the film.", "interface_dipole_eV": "How far joining raises the film's levels against the substrate's, from where a common vacuum level puts them."}, "search": ["the learned potential PET-MAD, with D3's dispersion, relaxed 32 placings, and has a work of separation of 1.86 J/m² for this one", "La₂O₃ ends, before relaxing and in one cell of its face, in O, La at 0.7 Å, O at 2.1 Å", "ScAlN₂ ends, before relaxing and in one cell of its face, in ScN, AlN at 1.0 Å, AlN at 2.8 Å", "ScAlN₂'s indices are on its ordered cell's axes, and its (010) is the (10-10) face of its parent wurtzite"], "other_endings": [], "bonding": "shortest distance across 2.02 Å (Sc–O, the film's atom first); contacts within 1.17 times their covalent radii and 0.7 Å of both atoms' shortest: Sc–O 6.0 per nm² at 2.02–2.08 Å, N–La 6.0 per nm² at 2.61–3.01 Å, Al–La 4.5 per nm² at 3.20–3.71 Å", "structure": {"cell_A": [[0.0, 6.797, 0.0], [-9.81, -3.398, 0.0], [0.0, 0.0, 53.76]], "symbols": "O La O La O O La O La O O La O La O O La O La O O La O La O O La O La O O La O La O O La O La O O La O La O O La O La O O La O La O O La O La O O La O La O O La O La O O La O La O Sc N Al N N Al N Sc Sc N Al N N Al N Sc Sc N Al N N Al N Sc Sc N Al N N Al N Sc Sc N Al N N Al N Sc Sc N Al N N Al N Sc Sc N Al N N Al N Sc Sc N Al N N Al N Sc Sc N Al N N Al N Sc Sc N Al N N Al N Sc Sc N Al N N Al N Sc Sc N Al N N Al N Sc Sc N Al N N Al N Sc Sc N Al N N Al N Sc Sc N Al N N Al N Sc Sc N Al N N Al N Sc", "substrate_atoms": 75, "positions_from_the_learned_potential_A": [[-7.85, 2.26, 6.9], [-5.89, 1.13, 7.53], [-7.85, 0.01, 9.06], [-7.85, 2.26, 10.56], [-5.88, 1.13, 11.23], [-7.85, 2.27, 13.0], [-5.89, 1.13, 13.65], [-7.85, 0.0, 15.14], [-7.85, 2.27, 16.64], [-5.89, 1.13, 17.29], [-7.82, 2.22, 18.98], [-5.88, 1.06, 19.77], [-7.63, 0.12, 21.7], [-7.9, 2.41, 22.84], [-4.39, 0.49, 23.7], [-3.93, 2.26, 6.9], [-1.96, 1.13, 7.53], [-3.92, 0.01, 9.06], [-3.93, 2.26, 10.56], [-1.96, 1.13, 11.23], [-3.92, 2.27, 13.0], [-1.96, 1.13, 13.65], [-3.92, 0.0, 15.14], [-3.92, 2.27, 16.64], [-1.96, 1.13, 17.29], [-3.92, 2.34, 19.18], [-2.08, 1.03, 19.78], [-4.02, 0.0, 20.85], [-3.89, 2.39, 22.5], [-1.89, 1.14, 22.26], [-5.89, -1.14, 6.9], [-3.93, 4.53, 7.53], [-5.88, 3.4, 9.06], [-5.89, -1.13, 10.56], [-3.92, 4.53, 11.23], [-5.89, -1.13, 13.0], [-3.92, 4.53, 13.65], [-5.89, 3.4, 15.14], [-5.89, -1.13, 16.64], [-3.92, 4.53, 17.29], [-5.94, -1.18, 19.05], [-3.93, 4.65, 19.77], [-6.03, 3.15, 21.43], [-6.29, -1.05, 23.5], [-4.27, 4.42, 23.67], [-0.0, 2.26, 6.9], [-7.85, -2.27, 7.53], [-9.81, -3.39, 9.06], [-0.0, 2.26, 10.56], [-7.85, -2.26, 11.23], [-0.0, 2.27, 13.0], [-7.85, -2.27, 13.65], [0.0, 0.0, 15.14], [-0.0, 2.27, 16.64], [-7.85, -2.27, 17.29], [-9.81, -1.09, 19.56], [-7.8, -2.39, 19.75], [-9.29, 3.13, 21.17], [-0.11, 2.56, 22.34], [-8.68, -2.22, 23.66], [-1.96, 5.66, 6.9], [-0.0, 4.53, 7.53], [-1.96, 3.4, 9.06], [-1.96, 5.66, 10.56], [-9.81, 1.13, 11.23], [-1.96, 5.66, 13.0], [-0.0, 4.53, 13.65], [-1.96, 3.4, 15.14], [-1.96, 5.66, 16.64], [-0.0, 4.53, 17.29], [-1.94, 5.66, 19.02], [-9.8, 1.28, 19.73], [-2.16, 3.96, 21.6], [-2.27, 5.81, 23.28], [-9.72, 1.19, 23.61], [-7.04, 0.86, 46.86], [-4.18, 0.85, 46.84], [-4.59, -0.84, 46.03], [-6.51, -0.84, 45.9], [-4.06, -0.84, 44.21], [-2.19, 5.96, 44.1], [-6.71, 0.86, 43.22], [-4.54, 0.86, 43.18], [-6.99, 0.85, 41.1], [-4.26, 0.86, 41.06], [-4.64, -0.85, 40.15], [-6.52, -0.85, 40.04], [-4.06, -0.85, 38.38], [-2.18, 5.95, 38.27], [-6.71, 0.86, 37.36], [-4.54, 0.85, 37.32], [-6.99, 0.85, 35.24], [-4.26, 0.86, 35.19], [-4.64, -0.85, 34.29], [-6.52, -0.85, 34.17], [-4.06, -0.85, 32.51], [-2.18, 5.95, 32.4], [-6.71, 0.86, 31.49], [-4.54, 0.85, 31.45], [-7.0, 0.87, 29.38], [-4.27, 0.86, 29.35], [-4.66, -0.83, 28.48], [-6.54, -0.83, 28.34], [-4.05, -0.81, 26.74], [-2.17, 6.0, 26.62], [-6.73, 0.79, 25.52], [-4.57, 0.83, 25.68], [-2.13, 0.86, 46.86], [-9.08, -2.54, 46.84], [-9.5, 2.55, 46.03], [-1.6, 5.95, 45.9], [-8.97, 2.56, 44.21], [-7.09, 2.56, 44.1], [-1.81, 0.86, 43.22], [-9.44, -2.54, 43.18], [-2.09, 0.85, 41.1], [-9.17, -2.54, 41.06], [-9.54, 2.55, 40.15], [-1.61, 5.95, 40.04], [-8.97, 2.55, 38.38], [-7.09, 2.55, 38.27], [-1.81, 0.86, 37.36], [-9.45, -2.54, 37.32], [-2.09, 0.85, 35.24], [-9.17, -2.54, 35.19], [-9.54, 2.55, 34.29], [-1.61, 5.95, 34.17], [-8.97, 2.55, 32.51], [-7.09, 2.55, 32.4], [-1.81, 0.86, 31.49], [-9.45, -2.54, 31.45], [-2.09, 0.86, 29.39], [-9.14, -2.54, 29.33], [-9.51, 2.57, 28.42], [-1.58, 5.97, 28.37], [-8.95, 2.58, 26.6], [-7.06, 2.58, 26.47], [-1.76, 0.81, 25.62], [-9.45, -2.51, 25.57], [-7.04, 4.25, 46.86], [-4.18, 4.25, 46.84], [-4.59, 2.55, 46.03], [-6.51, 2.55, 45.9], [-4.06, 2.56, 44.21], [-2.19, 2.56, 44.1], [-6.71, 4.26, 43.22], [-4.54, 4.26, 43.18], [-6.99, 4.25, 41.1], [-4.26, 4.26, 41.06], [-4.64, 2.55, 40.15], [-6.52, 2.55, 40.04], [-4.06, 2.55, 38.38], [-2.18, 2.55, 38.27], [-6.71, 4.25, 37.36], [-4.54, 4.25, 37.32], [-6.99, 4.25, 35.24], [-4.26, 4.26, 35.19], [-4.64, 2.55, 34.29], [-6.52, 2.55, 34.17], [-4.06, 2.55, 32.51], [-2.18, 2.55, 32.4], [-6.71, 4.25, 31.49], [-4.54, 4.25, 31.45], [-6.98, 4.25, 29.37], [-4.28, 4.25, 29.33], [-4.64, 2.54, 28.44], [-6.53, 2.55, 28.28], [-4.04, 2.51, 26.68], [-2.15, 2.51, 26.52], [-6.57, 4.32, 25.63], [-4.38, 4.25, 25.73], [-2.13, 4.25, 46.86], [-9.08, 0.85, 46.84], [-9.5, -0.84, 46.03], [-1.6, 2.55, 45.9], [-8.97, -0.84, 44.21], [-7.09, -0.84, 44.1], [-1.81, 4.26, 43.22], [-9.44, 0.86, 43.18], [-2.09, 4.25, 41.1], [-9.17, 0.86, 41.06], [-9.54, -0.85, 40.15], [-1.61, 2.55, 40.04], [-8.97, -0.85, 38.38], [-7.09, -0.85, 38.27], [-1.81, 4.25, 37.36], [-9.45, 0.85, 37.32], [-2.09, 4.25, 35.24], [-9.17, 0.86, 35.19], [-9.54, -0.85, 34.29], [-1.61, 2.55, 34.17], [-8.97, -0.85, 32.51], [-7.09, -0.85, 32.4], [-1.81, 4.25, 31.49], [-9.45, 0.85, 31.45], [-2.08, 4.25, 29.37], [-9.16, 0.86, 29.32], [-9.54, -0.85, 28.43], [-1.61, 2.55, 28.33], [-9.01, -0.83, 26.64], [-7.11, -0.84, 26.56], [-1.91, 4.3, 25.72], [-9.6, 0.89, 25.63]], "relaxed_positions_A": [[-7.85, 2.26, 6.9], [-5.89, 1.13, 7.53], [-7.85, 0.01, 9.06], [-7.85, 2.26, 10.56], [-5.88, 1.13, 11.23], [-7.85, 2.27, 13.0], [-5.89, 1.13, 13.65], [-7.85, 0.0, 15.14], [-7.85, 2.27, 16.64], [-5.89, 1.13, 17.29], [-7.83, 2.23, 18.98], [-5.88, 1.06, 19.78], [-7.62, 0.11, 21.68], [-7.89, 2.41, 22.88], [-4.41, 0.51, 23.71], [-3.93, 2.26, 6.9], [-1.96, 1.13, 7.53], [-3.92, 0.01, 9.06], [-3.93, 2.26, 10.56], [-1.96, 1.13, 11.23], [-3.92, 2.27, 13.0], [-1.96, 1.13, 13.65], [-3.92, 0.0, 15.14], [-3.92, 2.27, 16.64], [-1.96, 1.13, 17.29], [-3.92, 2.33, 19.2], [-2.07, 1.04, 19.79], [-4.02, -0.01, 20.87], [-3.88, 2.38, 22.48], [-1.89, 1.14, 22.28], [-5.89, -1.14, 6.9], [-3.93, 4.53, 7.53], [-5.88, 3.4, 9.06], [-5.89, -1.13, 10.56], [-3.92, 4.53, 11.23], [-5.89, -1.13, 13.0], [-3.92, 4.53, 13.65], [-5.89, 3.4, 15.14], [-5.89, -1.13, 16.64], [-3.92, 4.53, 17.29], [-5.94, -1.18, 19.04], [-3.93, 4.66, 19.78], [-6.05, 3.18, 21.42], [-6.27, -1.06, 23.49], [-4.25, 4.41, 23.67], [-0.0, 2.26, 6.9], [-7.85, -2.27, 7.53], [-9.81, -3.39, 9.06], [-0.0, 2.26, 10.56], [-7.85, -2.26, 11.23], [0.0, 2.27, 13.0], [-7.85, -2.27, 13.65], [0.0, 0.0, 15.14], [0.0, 2.27, 16.64], [-7.85, -2.27, 17.29], [-9.8, -1.09, 19.53], [-7.79, -2.38, 19.77], [-9.3, 3.14, 21.2], [-0.1, 2.54, 22.37], [-8.67, -2.21, 23.69], [-1.96, 5.66, 6.9], [-0.0, 4.53, 7.53], [-1.96, 3.4, 9.06], [-1.96, 5.66, 10.56], [-9.81, 1.13, 11.23], [-1.96, 5.66, 13.0], [0.0, 4.53, 13.65], [-1.96, 3.4, 15.14], [-1.96, 5.66, 16.64], [0.0, 4.53, 17.29], [-1.94, 5.67, 19.02], [-9.8, 1.27, 19.74], [-2.13, 3.95, 21.57], [-2.25, 5.8, 23.28], [-9.72, 1.21, 23.62], [-7.03, 0.85, 46.89], [-4.17, 0.85, 46.87], [-4.58, -0.85, 46.06], [-6.5, -0.85, 45.92], [-4.06, -0.85, 44.24], [-2.18, 5.95, 44.13], [-6.71, 0.85, 43.25], [-4.53, 0.85, 43.21], [-6.99, 0.85, 41.13], [-4.25, 0.85, 41.09], [-4.63, -0.85, 40.18], [-6.51, -0.85, 40.07], [-4.06, -0.85, 38.4], [-2.18, 5.95, 38.29], [-6.71, 0.85, 37.39], [-4.53, 0.85, 37.34], [-6.99, 0.85, 35.26], [-4.25, 0.85, 35.22], [-4.63, -0.85, 34.31], [-6.51, -0.85, 34.2], [-4.06, -0.85, 32.53], [-2.18, 5.95, 32.42], [-6.71, 0.85, 31.52], [-4.53, 0.85, 31.47], [-7.0, 0.86, 29.4], [-4.26, 0.85, 29.37], [-4.66, -0.84, 28.49], [-6.54, -0.84, 28.35], [-4.06, -0.82, 26.75], [-2.17, 5.99, 26.63], [-6.74, 0.79, 25.53], [-4.58, 0.82, 25.7], [-2.12, 0.85, 46.89], [-9.08, -2.55, 46.87], [-9.49, 2.55, 46.06], [-1.6, 5.95, 45.92], [-8.96, 2.55, 44.24], [-7.09, 2.55, 44.13], [-1.8, 0.85, 43.25], [-9.44, -2.54, 43.21], [-2.08, 0.85, 41.13], [-9.16, -2.54, 41.09], [-9.53, 2.55, 40.18], [-1.61, 5.95, 40.07], [-8.96, 2.55, 38.4], [-7.08, 2.55, 38.29], [-1.8, 0.85, 37.39], [-9.44, -2.55, 37.34], [-2.08, 0.85, 35.26], [-9.16, -2.54, 35.22], [-9.53, 2.55, 34.31], [-1.61, 5.95, 34.2], [-8.96, 2.55, 32.53], [-7.08, 2.55, 32.42], [-1.8, 0.85, 31.52], [-9.44, -2.55, 31.47], [-2.09, 0.85, 29.41], [-9.13, -2.55, 29.35], [-9.51, 2.56, 28.44], [-1.58, 5.96, 28.39], [-8.95, 2.57, 26.62], [-7.06, 2.56, 26.49], [-1.75, 0.8, 25.64], [-9.45, -2.52, 25.59], [-7.03, 4.25, 46.89], [-4.17, 4.25, 46.87], [-4.58, 2.55, 46.06], [-6.5, 2.55, 45.92], [-4.06, 2.55, 44.24], [-2.18, 2.55, 44.13], [-6.71, 4.25, 43.25], [-4.53, 4.25, 43.21], [-6.99, 4.25, 41.13], [-4.25, 4.25, 41.09], [-4.63, 2.55, 40.18], [-6.51, 2.55, 40.07], [-4.06, 2.55, 38.4], [-2.18, 2.55, 38.29], [-6.71, 4.25, 37.39], [-4.53, 4.25, 37.34], [-6.99, 4.25, 35.26], [-4.25, 4.25, 35.22], [-4.63, 2.55, 34.31], [-6.51, 2.55, 34.2], [-4.06, 2.55, 32.53], [-2.18, 2.55, 32.42], [-6.71, 4.25, 31.52], [-4.53, 4.25, 31.47], [-6.98, 4.24, 29.39], [-4.26, 4.24, 29.36], [-4.64, 2.54, 28.46], [-6.52, 2.54, 28.3], [-4.04, 2.5, 26.7], [-2.16, 2.5, 26.54], [-6.57, 4.3, 25.64], [-4.38, 4.24, 25.73], [-2.12, 4.25, 46.89], [-9.08, 0.85, 46.87], [-9.49, -0.85, 46.06], [-1.6, 2.55, 45.92], [-8.96, -0.85, 44.24], [-7.09, -0.84, 44.13], [-1.8, 4.25, 43.25], [-9.44, 0.85, 43.21], [-2.08, 4.25, 41.13], [-9.16, 0.85, 41.09], [-9.53, -0.85, 40.18], [-1.61, 2.55, 40.07], [-8.96, -0.85, 38.4], [-7.08, -0.85, 38.29], [-1.8, 4.25, 37.39], [-9.44, 0.85, 37.34], [-2.08, 4.25, 35.26], [-9.16, 0.85, 35.22], [-9.53, -0.85, 34.31], [-1.61, 2.55, 34.2], [-8.96, -0.85, 32.53], [-7.08, -0.85, 32.42], [-1.8, 4.25, 31.52], [-9.44, 0.85, 31.47], [-2.07, 4.25, 29.39], [-9.15, 0.85, 29.35], [-9.54, -0.86, 28.46], [-1.61, 2.54, 28.36], [-9.01, -0.84, 26.66], [-7.12, -0.85, 26.57], [-1.9, 4.29, 25.74], [-9.6, 0.88, 25.65]], "largest_force_eV_per_A": 0.019}, "notes_on_the_results": {"warnings": ["The joined cell has rearranged, moving an atom of O in La₂O₃ by 1.6 Å, and another search could end elsewhere."]}, "run_times": ["structure search with the learned potential PET-MAD and D3 (203 atoms): 261 s on 16 vCPUs (Intel Xeon).", "r²SCAN+rVV10 potentials and edges of a bulk crystal in our DFT code, 2 runs (5 to 8 atoms): 4 to 6 s each on 16 vCPUs (AMD EPYC).", "HSE06 band edges of a bulk crystal in our DFT code, 2 runs (5 to 8 atoms): 5 to 7 s each on 16 vCPUs (AMD EPYC).", "r²SCAN+rVV10 relaxation of a slab in our DFT code, 3 runs (75 to 203 atoms): 42 to 768 s each on 16 vCPUs (AMD EPYC).", "r²SCAN+rVV10 single point of a slab in our DFT code, 3 runs (75 to 203 atoms): 17 to 259 s each on 16 vCPUs (AMD EPYC)."]}